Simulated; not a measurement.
{"material": "Cc Cu₂SiS₃(010) on P2/c Lu₂WO₆(001)", "family": "junctions of semiconductors and insulators", "design": {"substrate": "Lu2WO6", "film": "Cu2SiS3", "fit": 1}, "method": "One abrupt interface between two stoichiometric slabs in vacuum, at 0 K, with the film strained to the substrate. Indices are on the axes of each space group's standard setting. Each crystal was relaxed beforehand in r²SCAN+rVV10 in VASP. The learned potential PET-MAD ranked its faces and endings, and with D3 chose the arrangement, and but for magnetic metals and some other magnets set the film's thinning and inner displacements and each slab's far face, which DFT holds as they are. r²SCAN+rVV10 in our DFT code (PAW, 480 eV, dipole correction) relaxed up to 6 Å on each side of the interface, and the same atoms of each slab alone, for up to three pairs of endings. The values are those of the pair with the highest work of separation less the cost of its two cuts, which is the potential's less what the bare slabs gain in DFT. Band edges are those of the unstrained bulk crystals in HSE06, plus any spin–orbit shift from r²SCAN in VASP, lined up by the atoms' potentials in each slab's middle, and followed to the interface along any field there.", "check_against_measurements": {"summary": "The valence offsets were compared with published measurements on 103 pairs, whatever face was measured, and the conduction offsets on 40, many of them derived from measured gaps. They were 0.91 and 0.93 eV off (root mean square). Half of the valence offsets were within 0.38 eV, but 19 missed by over 1 eV, and the worst by 3.9 eV. Sorted afterwards, those with a face that is said to be made neutral by a partly filled plane, or with a warning of a field, did no better than predicting no change, and those with a gap of over 6 eV were about 1.2 eV off. The work and the dipole are unchecked. About a fifth of the library was added after this comparison: most of its magnets, ordered alloys and semimetals, every crystal of over 24 atoms, and those with Pr, Nd or a noble gas.", "properties": {"valence offset": {"bar": "missed, with a mean error in a change of 0.92 eV, against a bar of 0.35 and 1.76 for predicting no change", "least_change_taken_as_resolved": "0.95 eV"}, "conduction offset": {"bar": "missed, with a mean error in a change of 0.70 eV, against a bar of 0.35 and 1.42 for predicting no change", "least_change_taken_as_resolved": "0.95 eV"}}}, "known_limit": "Where our DFT code holds a lanthanide's 4f shell in the core, it uses pslibrary's PAW files with an added f projector. That projector was set by agreement with VASP, so a repeat in VASP isn't wholly independent. Our DFT code often warns that a k-mesh, which is shifted off Γ, lacks the crystal's symmetry. For 107 bulk crystals with that warning, the HSE06 gaps were within 0.1 eV of VASP's. Its effect on the slabs is untested.", "warnings": ["The 4f electrons of Lu are held in the core, as for a trivalent atom, by pslibrary's PAW files with an added f projector that was set by agreement with VASP.", "Only those faces of Lu₂WO₆ that have small cells were tried, so it may have one of lower energy.", "Nothing tests how far the two crystals would react in time, or whether this interface could be grown. Other faces, endings or oxygen contents can give very different values."], "substrate": {"formula": "Lu2WO6", "space_group": "P2/c", "lattice_lengths_A": [7.454, 5.209, 11.105], "face": "(001)", "cells_in_the_ending": 1, "outer_planes_before_relaxing": "LuO₂, WO₂ at 0.6 Å, Lu₂O₂ at 2.0 Å, O₂ at 2.4 Å", "on_the_relaxed_bare_face": "each element's outermost atom lies at a depth of 0.0 Å for O, 0.3 Å for Lu and 0.7 Å for W", "hse06_gap_eV": 4.74, "r2scan_rvv10_gap_without_spin_orbit_coupling_eV": 3.73, "spin_orbit_coupling_included": true, "bare_ionisation_energy_eV": 7.8, "bare_electron_affinity_eV": 3.06}, "film": {"formula": "Cu2SiS3", "space_group": "Cc", "lattice_lengths_A": [6.284, 11.067, 6.266], "face": "(010)", "cells_in_the_ending": 1, "outer_planes_before_relaxing": "CuSiS₂, Cu₂S₂ at 1.9 Å", "on_the_relaxed_bare_face": "each element's outermost atom lies at a depth of 0.0 Å for S, 0.8 Å for Cu and 0.8 Å for Si", "note": "The lattice lengths are the unstrained crystal's, and the bare levels the strained film's.", "hse06_gap_eV": 2.51, "r2scan_rvv10_gap_without_spin_orbit_coupling_eV": 1.66, "spin_orbit_coupling_included": true, "bare_ionisation_energy_eV": 6.06, "bare_electron_affinity_eV": 3.56}, "fit": "2 cells of Cu₂SiS₃(010) on 2 of Lu₂WO₆(001), with [101] along [100], in 77.7 Å² and 240 atoms; the film is strained by +2.4% and +1.4% in the plane and −1.5% along its normal", "values": {"valence_offset_eV": 2.95, "conduction_offset_eV": 0.71, "work_of_separation_J_per_m2": 1.61, "shortest_distance_across_A": 1.63, "interface_dipole_eV": 1.21, "alignment": "staggered (type II), with the lower conduction edge in Lu₂WO₆ and the higher valence edge in Cu₂SiS₃"}, "standard_errors": {}, "definitions": {"valence_offset_eV": "The film's valence edge less the substrate's.", "conduction_offset_eV": "The film's conduction edge less the substrate's.", "work_of_separation_J_per_m2": "The energy to part the interface into two relaxed slabs, with the film still strained.", "shortest_distance_across_A": "The shortest distance between an atom of the substrate and one of the film.", "interface_dipole_eV": "How far joining raises the film's levels against the substrate's, from where a common vacuum level puts them."}, "search": ["the learned potential PET-MAD, with D3's dispersion, relaxed 64 placings of 2 pairs of endings, and has a work of separation of 1.64 J/m² for this one", "Lu₂WO₆ ends, before relaxing and in one cell of its face, in LuO₂, WO₂ at 0.6 Å, Lu₂O₂ at 2.0 Å, O₂ at 2.4 Å", "Cu₂SiS₃ ends, before relaxing and in one cell of its face, in CuSiS₂, Cu₂S₂ at 1.9 Å"], "other_endings": ["in the same DFT with Lu₂WO₆ ending in O, LuO at 1.3 Å, WO₂ at 1.7 Å, Lu₂O₂ at 3.1 Å (the cut goes through a plane of LuO₂, and leaves it partly filled, with O), which ranks 0.48 J/m² behind: valence offset +3.45 eV, conduction offset +1.22 eV, dipole +1.43 eV and work of separation 1.05 J/m², with a bare ionisation energy of 8.09 eV for Lu₂WO₆ and Si–O nearest across (its joined cell's furthest atom, of O, moved 1.02 Å)"], "bonding": "shortest distance across 1.63 Å (Si–O, the film's atom first); contacts within 1.17 times their covalent radii and 0.7 Å of both atoms' shortest: Si–O 2.6 per nm² at 1.63–1.67 Å, Cu–O 2.6 per nm² at 1.95–2.10 Å, S–W 2.6 per nm² at 2.52–2.55 Å, S–Lu 2.6 per nm² at 2.60–2.63 Å", "structure": {"cell_A": [[0.0, 7.454, 0.0], [-10.417, 0.0, 0.0], [0.0, 0.0, 56.0]], "symbols": "O O Lu O W O O O Lu Lu O O W O O Lu O O O O Lu O W O O O Lu Lu O O W O O Lu O O O O Lu O W O O O Lu Lu O O W O O Lu O O O O Lu O W O O O Lu Lu O O W O O Lu O O O O Lu O W O O O Lu Lu O O W O O Lu O O O O Lu O W O O O Lu Lu O O W O O Lu O O O O Lu O W O O O Lu Lu O O W O O Lu O O O O Lu O W O O O Lu Lu O O W O O Lu O O S S Si Cu S Cu Cu S Cu Si S S S S Si Cu S Cu Cu S Cu Si S S S S Si Cu S Cu Cu S Cu Si S S S S Si Cu S Cu Cu S Cu Si S S S S Si Cu S Cu Cu S Cu Si S S S S Si Cu S Cu Cu S Cu Si S S S S Si Cu S Cu Cu S Cu Si S S S S Si Cu S Cu Cu S Cu Si S S", "substrate_atoms": 144, "positions_from_the_learned_potential_A": [[-1.51, 3.15, 7.1], [-0.17, 6.75, 6.99], [-3.35, 3.94, 7.23], [-2.87, 6.14, 7.26], [-3.96, 0.18, 7.63], [-4.04, 1.78, 6.85], [-4.93, 4.49, 8.76], [-2.47, 0.7, 8.86], [-1.01, 2.48, 8.98], [-1.29, 6.09, 8.89], [-2.5, 4.09, 9.29], [-4.99, 0.38, 9.21], [-3.96, 4.48, 10.53], [-4.46, 2.71, 10.5], [-2.81, 6.12, 10.59], [-3.53, 0.71, 10.89], [-0.18, 5.59, 10.92], [-1.83, 2.05, 11.2], [-3.39, 4.29, 12.29], [-5.04, 0.74, 12.48], [-1.64, 5.61, 12.58], [-2.41, 0.18, 12.85], [-1.28, 1.84, 12.95], [-0.73, 3.6, 12.95], [-0.19, 5.97, 14.16], [-2.7, 2.25, 14.21], [-4.25, 3.88, 14.42], [-3.97, 0.15, 14.42], [-2.7, 5.51, 14.64], [-0.19, 1.79, 14.68], [-1.28, 5.92, 15.89], [-0.73, 4.16, 15.89], [-2.41, 0.12, 15.99], [-1.64, 2.15, 16.26], [-5.04, 7.02, 16.36], [-3.39, 3.47, 16.55], [-1.82, 5.72, 17.66], [-0.17, 2.17, 17.84], [-3.57, 7.04, 17.95], [-2.8, 1.61, 18.22], [-3.93, 3.27, 18.31], [-4.48, 5.03, 18.32], [-5.02, 7.4, 19.53], [-2.5, 3.68, 19.57], [-0.96, 5.31, 19.79], [-1.24, 1.58, 19.79], [-2.5, 6.94, 20.0], [-5.02, 3.22, 20.05], [-3.93, 7.35, 21.26], [-4.48, 5.59, 21.26], [-2.8, 1.55, 21.35], [-3.57, 3.58, 21.62], [-0.17, 0.99, 21.73], [-1.82, 4.9, 21.91], [-3.39, 7.16, 23.04], [-5.04, 3.59, 23.27], [-1.66, 1.02, 23.3], [-2.42, 3.04, 23.64], [-1.26, 4.71, 23.66], [-0.75, 6.48, 23.74], [-0.22, 1.5, 25.07], [-2.7, 5.12, 24.96], [-4.31, 6.72, 25.21], [-3.96, 3.09, 25.26], [-2.72, 0.89, 25.48], [-0.19, 4.63, 25.4], [-1.3, 1.4, 26.62], [-0.79, 7.12, 26.86], [-2.24, 3.02, 26.72], [-1.62, 5.1, 26.9], [-5.02, 2.37, 27.3], [-3.61, 6.15, 27.27], [-6.72, 3.15, 7.1], [-5.38, 6.75, 6.99], [-8.56, 3.94, 7.23], [-8.08, 6.14, 7.26], [-9.17, 0.18, 7.63], [-9.25, 1.78, 6.85], [-10.14, 4.49, 8.76], [-7.68, 0.7, 8.86], [-6.22, 2.48, 8.98], [-6.5, 6.09, 8.89], [-7.71, 4.09, 9.29], [-10.2, 0.38, 9.21], [-9.17, 4.48, 10.53], [-9.67, 2.71, 10.5], [-8.02, 6.12, 10.59], [-8.74, 0.71, 10.89], [-5.39, 5.59, 10.92], [-7.04, 2.05, 11.2], [-8.59, 4.29, 12.29], [-10.25, 0.74, 12.48], [-6.85, 5.61, 12.58], [-7.62, 0.18, 12.85], [-6.49, 1.84, 12.95], [-5.94, 3.6, 12.95], [-5.39, 5.97, 14.16], [-7.91, 2.25, 14.21], [-9.46, 3.88, 14.42], [-9.17, 0.15, 14.42], [-7.91, 5.51, 14.64], [-5.39, 1.79, 14.68], [-6.49, 5.92, 15.89], [-5.94, 4.16, 15.89], [-7.62, 0.12, 15.99], [-6.85, 2.15, 16.26], [-10.25, 7.02, 16.36], [-8.59, 3.47, 16.55], [-7.03, 5.72, 17.66], [-5.37, 2.17, 17.84], [-8.78, 7.04, 17.95], [-8.01, 1.61, 18.22], [-9.14, 3.27, 18.31], [-9.69, 5.03, 18.32], [-10.23, 7.4, 19.53], [-7.71, 3.68, 19.57], [-6.17, 5.31, 19.79], [-6.45, 1.58, 19.79], [-7.71, 6.94, 20.0], [-10.23, 3.22, 20.05], [-9.14, 7.35, 21.26], [-9.69, 5.59, 21.26], [-8.01, 1.55, 21.35], [-8.78, 3.58, 21.62], [-5.37, 0.99, 21.73], [-7.03, 4.9, 21.91], [-8.59, 7.14, 23.02], [-10.28, 3.58, 23.22], [-6.87, 1.02, 23.31], [-7.61, 3.05, 23.57], [-6.47, 4.72, 23.65], [-5.92, 6.47, 23.68], [-5.4, 1.42, 24.97], [-7.9, 5.11, 24.87], [-9.41, 6.75, 25.21], [-9.07, 3.07, 25.19], [-7.94, 0.97, 25.36], [-5.4, 4.71, 25.45], [-6.44, 1.46, 26.63], [-6.01, 7.13, 26.84], [-7.47, 3.05, 26.64], [-6.97, 5.16, 26.98], [-10.14, 2.42, 27.55], [-8.82, 6.07, 27.08], [-10.32, 2.82, 49.15], [-10.27, 6.32, 49.04], [-0.73, 4.56, 48.39], [-0.66, 0.86, 48.35], [-2.47, 4.59, 47.24], [-3.89, 6.44, 47.21], [-3.8, 2.68, 47.12], [-7.65, 4.54, 46.98], [-1.17, 4.54, 45.36], [-1.19, 0.96, 45.3], [-10.31, 2.62, 45.26], [-10.35, 6.53, 45.21], [-7.75, 4.65, 43.53], [-2.48, 4.48, 43.45], [-3.77, 2.82, 43.44], [-8.99, 2.65, 43.41], [-10.24, 6.4, 41.76], [-6.37, 4.53, 41.68], [-1.15, 4.53, 41.59], [-10.24, 2.67, 41.51], [-3.78, 2.65, 39.86], [-8.98, 2.82, 39.83], [-7.69, 4.48, 39.83], [-2.54, 4.65, 39.74], [-10.36, 2.79, 38.08], [-10.3, 6.35, 38.0], [-1.17, 4.68, 37.99], [-1.17, 0.79, 37.96], [-2.42, 4.54, 36.31], [-3.77, 6.39, 36.23], [-3.76, 2.67, 36.14], [-7.63, 4.54, 36.06], [-1.17, 4.52, 34.41], [-1.17, 0.95, 34.38], [-10.3, 2.62, 34.37], [-10.35, 6.52, 34.29], [-7.72, 4.68, 32.63], [-2.57, 4.51, 32.65], [-3.78, 2.8, 32.54], [-8.96, 2.71, 32.51], [-10.2, 6.44, 30.85], [-6.22, 4.58, 30.82], [-0.9, 4.52, 31.08], [-10.3, 2.56, 30.69], [-3.71, 2.81, 29.09], [-9.17, 2.59, 28.89], [-7.93, 4.3, 29.29], [-2.36, 4.69, 29.35], [-5.11, 6.55, 49.15], [-5.06, 2.59, 49.04], [-5.94, 0.84, 48.39], [-5.87, 4.59, 48.35], [-7.68, 0.86, 47.24], [-9.1, 2.71, 47.21], [-9.01, 6.41, 47.12], [-2.44, 0.81, 46.98], [-6.38, 0.81, 45.36], [-6.4, 4.68, 45.3], [-5.1, 6.35, 45.26], [-5.14, 2.8, 45.21], [-2.54, 0.92, 43.53], [-7.69, 0.75, 43.45], [-8.98, 6.55, 43.44], [-3.78, 6.38, 43.41], [-5.03, 2.67, 41.76], [-1.16, 0.8, 41.68], [-6.36, 0.8, 41.59], [-5.03, 6.4, 41.51], [-8.99, 6.38, 39.86], [-3.77, 6.54, 39.83], [-2.49, 0.76, 39.83], [-7.75, 0.92, 39.74], [-5.15, 6.51, 38.08], [-5.09, 2.62, 38.0], [-6.38, 0.95, 37.99], [-6.38, 4.52, 37.96], [-7.63, 0.81, 36.31], [-8.98, 2.66, 36.23], [-8.97, 6.39, 36.14], [-2.42, 0.81, 36.06], [-6.38, 0.79, 34.41], [-6.38, 4.68, 34.38], [-5.09, 6.35, 34.37], [-5.14, 2.79, 34.29], [-2.6, 0.89, 32.65], [-7.67, 0.79, 32.55], [-8.96, 6.58, 32.54], [-4.06, 6.23, 32.31], [-5.05, 2.66, 30.87], [-1.22, 0.76, 30.84], [-6.42, 0.86, 30.64], [-5.08, 6.5, 30.3], [-8.98, 6.39, 28.98], [-3.49, 6.44, 28.86], [-2.45, 0.91, 28.92], [-7.75, 0.98, 28.8]], "relaxed_positions_A": [[-1.51, 3.15, 7.1], [-0.17, 6.75, 6.99], [-3.35, 3.94, 7.23], [-2.87, 6.14, 7.26], [-3.96, 0.18, 7.63], [-4.04, 1.78, 6.85], [-4.93, 4.49, 8.76], [-2.47, 0.7, 8.86], [-1.01, 2.48, 8.98], [-1.29, 6.09, 8.89], [-2.5, 4.09, 9.29], [-4.99, 0.38, 9.21], [-3.96, 4.48, 10.53], [-4.46, 2.71, 10.5], [-2.81, 6.12, 10.59], [-3.53, 0.71, 10.89], [-0.18, 5.59, 10.92], [-1.83, 2.05, 11.2], [-3.39, 4.29, 12.29], [-5.04, 0.74, 12.48], [-1.64, 5.61, 12.58], [-2.41, 0.18, 12.85], [-1.28, 1.84, 12.95], [-0.73, 3.6, 12.95], [-0.19, 5.97, 14.16], [-2.7, 2.25, 14.21], [-4.25, 3.88, 14.42], [-3.97, 0.15, 14.42], [-2.7, 5.51, 14.64], [-0.19, 1.79, 14.68], [-1.28, 5.92, 15.89], [-0.73, 4.16, 15.89], [-2.41, 0.12, 15.99], [-1.64, 2.15, 16.26], [-5.04, 7.02, 16.36], [-3.39, 3.47, 16.55], [-1.82, 5.72, 17.66], [-0.17, 2.17, 17.84], [-3.57, 7.04, 17.95], [-2.8, 1.61, 18.22], [-3.93, 3.27, 18.31], [-4.48, 5.03, 18.32], [-5.02, 7.4, 19.53], [-2.5, 3.68, 19.57], [-0.96, 5.31, 19.79], [-1.24, 1.58, 19.79], [-2.5, 6.94, 20.0], [-5.02, 3.22, 20.05], [-3.93, 7.35, 21.26], [-4.48, 5.59, 21.26], [-2.8, 1.55, 21.35], [-3.57, 3.58, 21.62], [-0.17, 0.99, 21.73], [-1.82, 4.9, 21.91], [-3.39, 7.16, 23.03], [-5.02, 3.59, 23.24], [-1.66, 1.02, 23.32], [-2.42, 3.04, 23.61], [-1.27, 4.69, 23.67], [-0.76, 6.47, 23.72], [-0.22, 1.47, 25.02], [-2.72, 5.12, 24.93], [-4.32, 6.74, 25.2], [-3.96, 3.06, 25.23], [-2.74, 0.89, 25.41], [-0.19, 4.61, 25.37], [-1.32, 1.38, 26.61], [-0.79, 7.07, 26.75], [-2.22, 3.02, 26.62], [-1.64, 5.09, 26.84], [-5.0, 2.36, 27.23], [-3.6, 6.15, 27.21], [-6.72, 3.15, 7.1], [-5.38, 6.75, 6.99], [-8.56, 3.94, 7.23], [-8.08, 6.14, 7.26], [-9.17, 0.18, 7.63], [-9.25, 1.78, 6.85], [-10.14, 4.49, 8.76], [-7.68, 0.7, 8.86], [-6.22, 2.48, 8.98], [-6.5, 6.09, 8.89], [-7.71, 4.09, 9.29], [-10.2, 0.38, 9.21], [-9.17, 4.48, 10.53], [-9.67, 2.71, 10.5], [-8.02, 6.12, 10.59], [-8.74, 0.71, 10.89], [-5.39, 5.59, 10.92], [-7.04, 2.05, 11.2], [-8.59, 4.29, 12.29], [-10.25, 0.74, 12.48], [-6.85, 5.61, 12.58], [-7.62, 0.18, 12.85], [-6.49, 1.84, 12.95], [-5.94, 3.6, 12.95], [-5.39, 5.97, 14.16], [-7.91, 2.25, 14.21], [-9.46, 3.88, 14.42], [-9.17, 0.15, 14.42], [-7.91, 5.51, 14.64], [-5.39, 1.79, 14.68], [-6.49, 5.92, 15.89], [-5.94, 4.16, 15.89], [-7.62, 0.12, 15.99], [-6.85, 2.15, 16.26], [-10.25, 7.02, 16.36], [-8.59, 3.47, 16.55], [-7.03, 5.72, 17.66], [-5.37, 2.17, 17.84], [-8.78, 7.04, 17.95], [-8.01, 1.61, 18.22], [-9.14, 3.27, 18.31], [-9.69, 5.03, 18.32], [-10.23, 7.4, 19.53], [-7.71, 3.68, 19.57], [-6.17, 5.31, 19.79], [-6.45, 1.58, 19.79], [-7.71, 6.94, 20.0], [-10.23, 3.22, 20.05], [-9.14, 7.35, 21.26], [-9.69, 5.59, 21.26], [-8.01, 1.55, 21.35], [-8.78, 3.58, 21.62], [-5.37, 0.99, 21.73], [-7.03, 4.9, 21.91], [-8.6, 7.14, 23.01], [-10.26, 3.57, 23.19], [-6.88, 1.01, 23.31], [-7.61, 3.04, 23.55], [-6.47, 4.71, 23.66], [-5.94, 6.47, 23.68], [-5.4, 1.41, 24.92], [-7.93, 5.09, 24.84], [-9.44, 6.76, 25.19], [-9.09, 3.04, 25.15], [-7.95, 0.95, 25.31], [-5.41, 4.69, 25.42], [-6.47, 1.45, 26.59], [-6.0, 7.11, 26.77], [-7.46, 3.05, 26.57], [-7.0, 5.17, 26.92], [-10.14, 2.41, 27.5], [-8.83, 6.07, 27.03], [-10.34, 2.81, 49.11], [-10.29, 6.3, 49.01], [-0.75, 4.55, 48.36], [-0.68, 0.84, 48.31], [-2.48, 4.57, 47.2], [-3.91, 6.42, 47.17], [-3.82, 2.67, 47.08], [-7.67, 4.52, 46.94], [-1.19, 4.52, 45.32], [-1.21, 0.94, 45.26], [-10.33, 2.6, 45.22], [-10.37, 6.51, 45.17], [-7.77, 4.63, 43.49], [-2.5, 4.46, 43.41], [-3.79, 2.8, 43.4], [-9.01, 2.63, 43.37], [-10.25, 6.38, 41.72], [-6.39, 4.51, 41.65], [-1.17, 4.51, 41.55], [-10.26, 2.65, 41.48], [-3.8, 2.64, 39.82], [-9.0, 2.8, 39.79], [-7.71, 4.46, 39.79], [-2.56, 4.63, 39.71], [-10.37, 2.77, 38.04], [-10.31, 6.33, 37.96], [-1.19, 4.66, 37.95], [-1.19, 0.77, 37.92], [-2.44, 4.52, 36.27], [-3.79, 6.37, 36.19], [-3.78, 2.65, 36.1], [-7.65, 4.52, 36.02], [-1.19, 4.5, 34.37], [-1.19, 0.94, 34.34], [-10.32, 2.6, 34.34], [-10.37, 6.5, 34.25], [-7.74, 4.66, 32.58], [-2.57, 4.5, 32.6], [-3.79, 2.8, 32.5], [-8.95, 2.66, 32.5], [-10.23, 6.41, 30.79], [-6.23, 4.58, 30.8], [-0.95, 4.47, 30.98], [-10.26, 2.55, 30.64], [-3.85, 2.75, 28.95], [-9.15, 2.59, 28.84], [-7.89, 4.29, 29.23], [-2.42, 4.61, 29.27], [-5.13, 6.53, 49.11], [-5.08, 2.58, 49.01], [-5.96, 0.82, 48.36], [-5.89, 4.57, 48.31], [-7.69, 0.84, 47.2], [-9.12, 2.69, 47.17], [-9.03, 6.39, 47.08], [-2.46, 0.79, 46.94], [-6.4, 0.79, 45.32], [-6.42, 4.67, 45.26], [-5.12, 6.33, 45.22], [-5.16, 2.78, 45.17], [-2.56, 0.9, 43.49], [-7.71, 0.74, 43.41], [-9.0, 6.53, 43.4], [-3.8, 6.36, 43.37], [-5.05, 2.66, 41.72], [-1.18, 0.78, 41.65], [-6.38, 0.78, 41.55], [-5.05, 6.38, 41.48], [-9.01, 6.36, 39.82], [-3.79, 6.53, 39.79], [-2.5, 0.74, 39.79], [-7.77, 0.91, 39.71], [-5.17, 6.49, 38.04], [-5.11, 2.6, 37.96], [-6.39, 0.94, 37.95], [-6.4, 4.5, 37.92], [-7.65, 0.79, 36.27], [-8.99, 2.65, 36.19], [-8.99, 6.37, 36.1], [-2.44, 0.79, 36.02], [-6.4, 0.77, 34.37], [-6.4, 4.66, 34.34], [-5.11, 6.33, 34.34], [-5.16, 2.77, 34.25], [-2.6, 0.88, 32.59], [-7.68, 0.75, 32.49], [-8.99, 6.56, 32.5], [-3.98, 6.31, 32.31], [-5.07, 2.65, 30.83], [-1.21, 0.79, 30.77], [-6.41, 0.82, 30.6], [-5.05, 6.48, 30.27], [-8.97, 6.4, 28.94], [-3.48, 6.4, 28.81], [-2.44, 0.91, 28.85], [-7.72, 0.96, 28.73]], "largest_force_eV_per_A": 0.021}, "run_times": ["structure search with the learned potential PET-MAD and D3 (240 atoms): 841 s on 16 vCPUs (AMD EPYC).", "r²SCAN+rVV10 potentials and edges of a bulk crystal in our DFT code (36 atoms): 31 s on 16 vCPUs (AMD EPYC).", "HSE06 band edges of a bulk crystal in our DFT code (36 atoms): 98 s on 60 vCPUs (AMD EPYC).", "r²SCAN+rVV10 potentials and edges of a bulk crystal in our DFT code (12 atoms): 11 s on 16 vCPUs (AMD EPYC).", "HSE06 band edges of a bulk crystal in our DFT code (12 atoms): 19 s on 16 vCPUs (AMD EPYC).", "r²SCAN+rVV10 relaxation of a slab in our DFT code, 5 runs (144 to 240 atoms): 622 to 9,575 s each on 16 vCPUs (AMD EPYC, Intel Xeon).", "r²SCAN+rVV10 single point of a slab in our DFT code, 4 runs (144 to 240 atoms): 402 to 5,695 s each on 16 vCPUs (Intel Xeon).", "r²SCAN+rVV10 relaxation of a slab in our DFT code (96 atoms): 46 s on 16 vCPUs (AMD EPYC).", "r²SCAN+rVV10 single point of a slab in our DFT code (96 atoms): 77 s on 16 vCPUs (Intel Xeon)."]}